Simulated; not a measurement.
{"formula": "Ca5Au4Ge", "space_group": "P4/mmm", "property": "plasma frequency and Fermi velocity", "method": {"name": "r²SCAN", "program": "The DFT code and BoltzTraP2 26.3.1", "known_error": "In our tests on 28 metals, its plasma frequencies missed the measured ones by 13% in the median and were mostly too high, most of all in the magnets Fe and FeSn, at 1.7 and 2.6 times the measured."}, "notes": ["BoltzTraP2 interpolated the bands from 1444 irreducible k-points. The sums over the Fermi surface are at 300 K, without spin–orbit coupling. The plasma frequency is Drude's, unscreened. All electrons are taken to have one mean free path λ, which isn't calculated. Correlations that make electrons heavier are left out."], "structure": {"cell": {"a": 3.589, "c": 18.248}, "sites": [["Ca", "1a", 0, 0, 0], ["Ca", "2g", 0, 0, 0.199], ["Ca", "2g", 0, 0, 0.3991], ["Au", "2h", 0.5, 0.5, 0.0983], ["Au", "2h", 0.5, 0.5, 0.2974], ["Ge", "1d", 0.5, 0.5, 0.5]], "relaxed_in": "r²SCAN", "starting_structure": "a guess, made by putting other elements into a known structure and scaling its cell"}, "values": {"plasma_frequency_eV": 5.55, "rms_fermi_velocity_1e5_m_per_s": 7.08, "resistivity_times_mean_free_path_1e-16_ohm_m2": 12.4, "lowest_plasma_frequency_eV": 3.97, "highest_plasma_frequency_eV": 6.18, "resistivity_times_mean_free_path_along_best_axis_1e-16_ohm_m2": 9.85, "resistivity_times_mean_free_path_along_worst_axis_1e-16_ohm_m2": 25.7}, "ground_state": {"method": "r²SCAN", "program": "dft", "energy_above_hull_meV_per_atom": 58, "magnetic_order": "none"}, "notes_on_the_results": {"notes": ["The plasma frequency is 6.18 eV in the ab plane and 3.97 along c, with a root mean square of 5.55. On their own k-mesh, these sums have 0.55 states per eV and atom at the Fermi level.", "The resistivity times λ is 9.85 × 10⁻¹⁶ Ω m² in the ab plane and 25.7 along c, with a harmonic mean of 12.4."]}, "run_times": {"this_property": ["r²SCAN single point with band energies (10 atoms, 256 k-points, bands at 45 k-points): 23 s on 4 vCPUs (AMD EPYC).", "r²SCAN single point with band energies, 9 runs (10 atoms, 256 k-points): from 11 s (bands at 242 k-points) to 22 s (bands at 722 k-points) on 16 vCPUs, summing to 2.6 min.", "BoltzTraP2, band interpolation and Boltzmann transport, 5 runs (10 atoms, 10 bands): from 21 s (45 irreducible k-points) to 32 s (1,444 irreducible k-points) on 4 vCPUs (AMD EPYC), summing to 2.0 min.", "Together these used 52 vCPU-minutes."]}}